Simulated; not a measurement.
{"series": "The midpoint of the slip by 1/6[1 1 -2] on (1 1 1) in fcc Al(1−x)Cu(x)", "what_changes": "the composition", "about": "These values are gathered from the members' own records, and the series may have further members that aren't given here. A pair of members is compared in the methods that have both. The methods disagree on it if two put it in opposite orders, each by more than any stated margin, and it's otherwise too close to tell if one is within that margin. Signs are counted likewise. A percentage is null where the mean size is within the margin. Agreement between methods doesn't show that they're right.", "quantities": [{"quantity": "the fault's energy, in mJ/m²", "methods_and_checks": ["r²SCAN relaxed a member in the DFT code, with plane waves and PAW, and any other functional is a single point on that structure, scaled to its own volume but for HSE06 and TASK. The energy of slip hasn't been checked against measurements."], "members": [{"member": "x = 0", "r2SCAN": 209.0, "PBEsol": 162.0, "RPBE": 147.0}, {"member": "x = 0.083", "note": "Its 3 quasirandom cells span 1.8 mJ/m².", "r2SCAN": 200.0, "PBEsol": 163.0, "RPBE": 151.0}], "agreement": {"margin": 3.0, "all methods": {"on_each_member's_sign": {"agree": 2, "disagree": 0}, "on_each_pair's_order": {"agree": 0, "disagree": 1}}, "PBEsol against r2SCAN": {"on_each_member's_sign": {"agree": 2, "disagree": 0}, "on_each_pair's_order": {"agree": 0, "disagree": 0, "too_close_to_tell": 1}, "mean_difference": -42.0, "mean_absolute_difference_as_percent_of_the_mean_size": 20.5, "mean_absolute_difference_in_changes_between_members_as_percent_of_their_mean_size": 111.1}, "RPBE against r2SCAN": {"on_each_member's_sign": {"agree": 2, "disagree": 0}, "on_each_pair's_order": {"agree": 0, "disagree": 1}, "mean_difference": -55.5, "mean_absolute_difference_as_percent_of_the_mean_size": 27.1, "mean_absolute_difference_in_changes_between_members_as_percent_of_their_mean_size": 144.4}}}]}